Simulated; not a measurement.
{"material": "P6₃/mcm Hf₅Si₃(0001) on P6₃/mmc InSe(0001)", "family": "metals on semiconductors and insulators", "design": {"substrate": "InSe", "film": "Hf5Si3", "fit": 1}, "method": "One abrupt interface between two stoichiometric slabs in vacuum, at 0 K, with the film strained to the substrate. Indices are on the axes of each space group's standard setting. Each crystal was relaxed beforehand in r²SCAN+rVV10 in VASP. The learned potential PET-MAD ranked its faces and endings, and with D3 chose the arrangement, and but for magnetic metals and some other magnets set the film's thinning and inner displacements and each slab's far face, which DFT holds as they are. r²SCAN+rVV10 in our DFT code (PAW, 480 eV, dipole correction) relaxed up to 6 Å on each side of the interface, and the same atoms of each slab alone, for up to three pairs of endings. The values are those of the pair with the highest work of separation less the cost of its two cuts, which is the potential's less what the bare slabs gain in DFT. Band edges are those of the unstrained bulk crystals in HSE06, plus any spin–orbit shift from r²SCAN in VASP, lined up by the atoms' potentials in each slab's middle, and followed to the interface along any field there.", "check_against_measurements": {"summary": "The barriers were compared with published measurements on 249 pairs, whatever face was measured and with a pair's two barriers related by its measured gap, and were 0.45 eV off for electrons and 0.53 for holes (root mean square), with the largest misses on wide gaps. Their differences between two substrates under one metal beat predicting none, though for electrons only narrowly without the gaps of over 5 eV, but those between two metals on one substrate didn't: they were 0.44 eV off against 0.38, though 70% of those measured at 0.2 eV or more had the right sign. The works were compared with those of 62 pairs, mostly from liquid drops on ceramics or glass and then raised by 28% (the median by which the solid metals' calculated surface energies exceed their liquids' measured surface tensions), and were 0.76 J/m² too high on average, most of all on nitrides, SiC and diamond, and their differences were worse than predicting none (1.04 against 0.54 J/m²). The dipole is unchecked. Where two metals' barriers were calculated to differ by 0.65 eV or more, the measured difference was typically a third of that, so a ranking of metals is the calculation's, and may not hold in real contacts. The 25 electron barriers that were calculated at 0.6 eV or less, with 1.5 eV or more for holes, were 0.5 eV too low on average. About a fifth of the library was added after this comparison: most of its magnets, ordered alloys and semimetals, every crystal of over 24 atoms, and those with Pr, Nd or a noble gas. Eleven electron barriers with those metals, seven of them Cr's, were then 0.77 eV off, or 0.43 without Cr on BN, which was 2.2 eV too low. Three more were stopped unfinished.", "properties": {"electron barrier": {"bar": "missed, with an error in a change of substrate of 0.63 eV, against a bar of 0.40 and 1.31 for predicting no change", "least_change_taken_as_resolved": "0.65 eV"}, "hole barrier": {"bar": "missed, with an error in a change of substrate of 0.80 eV, against a bar of 0.40 and 1.71 for predicting no change", "least_change_taken_as_resolved": "0.8 eV"}}, "failed": {"a barrier's change between two metals on one substrate": "an error of 0.44 eV, against a bar of 0.40 and 0.38 for predicting no change", "work of separation": "an error in a change of 1.04 J/m², against a bar of 0.45 and 0.54 for predicting no change"}}, "known_limit": "Against measurements of liquid metals on crystals with a gap, this method's works of separation did worse than predicting no change. They are those of ideal, clean faces, and can be many times the measured ones, above all on diamond, SiC and nitrides.", "warnings": ["Nothing tests how far the two crystals would react in time, or whether this interface could be grown. Other faces, endings or oxygen contents can give very different values."], "caution": "Some of these results are doubtful; see the notes after them.", "substrate": {"formula": "InSe", "space_group": "P6_3/mmc", "lattice_lengths_A": [4.026, 4.026, 16.911], "face": "(0001)", "cells_in_the_ending": 1, "outer_planes_before_relaxing": "Se, In at 1.3 Å", "on_the_relaxed_bare_face": "each element's outermost atom lies at a depth of 0.0 Å for Se and 1.3 Å for In", "hse06_gap_eV": 1.12, "r2scan_rvv10_gap_without_spin_orbit_coupling_eV": 0.81, "spin_orbit_coupling_included": true, "bare_ionisation_energy_eV": 5.69, "bare_electron_affinity_eV": 4.57}, "film": {"formula": "Hf5Si3", "space_group": "P6_3/mcm", "lattice_lengths_A": [7.846, 7.846, 5.456], "face": "(0001)", "cells_in_the_ending": 1, "outer_planes_before_relaxing": "Hf₂, Hf₃Si₃ at 1.4 Å, Hf₂ at 2.7 Å", "on_the_relaxed_bare_face": "each element's outermost atom lies at a depth of 0.0 Å for Hf and 1.2 Å for Si", "note": "The lattice lengths are the unstrained crystal's, and the bare levels the strained film's.", "bare_work_function_eV": 3.21}, "fit": "1 cell of Hf₅Si₃(0001) on 4 of InSe(0001), with [2-1-10] along [11-20], in 56.1 Å² and 88 atoms; the film is strained by +2.6% and +2.6% in the plane and −1.0% along its normal", "values": {"electron_barrier_eV": 0.67, "hole_barrier_eV": 0.45, "work_of_separation_J_per_m2": 2.24, "shortest_distance_across_A": 2.58, "interface_dipole_eV": -2.02}, "standard_errors": {}, "definitions": {"electron_barrier_eV": "The substrate's conduction edge less the Fermi level.", "hole_barrier_eV": "The Fermi level less the substrate's valence edge.", "work_of_separation_J_per_m2": "The energy to part the interface into two relaxed slabs, with the film still strained.", "shortest_distance_across_A": "The shortest distance between an atom of the substrate and one of the film.", "interface_dipole_eV": "How far joining raises the film's levels against the substrate's, from where a common vacuum level puts them."}, "search": ["the learned potential PET-MAD, with D3's dispersion, relaxed 32 placings of 3 pairs of endings, and has a work of separation of 2.30 J/m² for this one", "InSe ends, before relaxing and in one cell of its face, in Se, In at 1.3 Å", "Hf₅Si₃ ends, before relaxing and in one cell of its face, in Hf₂, Hf₃Si₃ at 1.4 Å, Hf₂ at 2.7 Å"], "other_endings": ["in the same DFT with Hf₅Si₃ ending in Hf, Hf₃Si₃ at 1.4 Å, Hf₂ at 2.7 Å (the cut goes through a plane of Hf₂, and leaves it partly filled, with Hf), which ranks 0.70 J/m² behind: electron barrier 0.73 eV, hole barrier 0.40 eV, dipole −1.96 eV and work of separation 1.61 J/m², with a bare work function of 3.34 eV for Hf₅Si₃ and Hf–Se nearest across (its joined cell's furthest atom, of In, moved 2.23 Å; less sure, for a rearranged joined cell and the start of a reaction or of mixing)", "in the same DFT with Hf₅Si₃ ending in Hf₃Si₃, Hf₂ at 1.4 Å, Hf₃Si₃ at 2.7 Å, which ranks 1.59 J/m² behind: electron barrier −0.26 eV, hole barrier 1.38 eV, dipole −0.05 eV and work of separation 0.63 J/m², with a bare work function of 4.25 eV for Hf₅Si₃ and Hf–Se nearest across (its joined cell's furthest atom, of Se, moved 0.22 Å; less sure, for charge in r²SCAN's own bands and a negative barrier)"], "bonding": "shortest distance across 2.58 Å (Hf–Se, the film's atom first); contacts within 1.17 times their covalent radii and 0.7 Å of both atoms' shortest: Hf–Se 21.4 per nm² at 2.58–2.82 Å, Hf–In 1.8 per nm² at 3.13 Å", "structure": {"cell_A": [[8.051, 0.0, 0.0], [-4.026, 6.973, 0.0], [0.0, 0.0, 50.4]], "symbols": "Se In In Se Se In In Se Se In In Se Se In In Se Se In In Se Se In In Se Se In In Se Se In In Se Se In In Se Se In In Se Se In In Se Se In In Se Hf Hf Hf Si Si Si Hf Hf Hf Hf Hf Si Si Si Hf Hf Hf Hf Hf Si Si Si Hf Hf Hf Hf Hf Si Si Si Hf Hf Hf Hf Hf Si Si Si Hf Hf", "substrate_atoms": 48, "positions_from_the_learned_potential_A": [[0.01, 2.33, 7.08], [2.02, 1.17, 8.35], [2.01, 1.16, 11.15], [0.0, 2.32, 12.41], [2.01, 1.16, 15.54], [0.0, 2.32, 16.81], [0.0, 2.32, 19.6], [2.01, 1.16, 20.87], [0.0, 2.32, 24.0], [1.95, 1.13, 25.23], [2.66, 1.08, 27.94], [0.59, 0.68, 30.02], [-2.01, 5.82, 7.08], [0.01, 4.66, 8.35], [0.0, 4.65, 11.15], [-2.01, 5.81, 12.41], [0.0, 4.65, 15.54], [-2.01, 5.81, 16.81], [-2.01, 5.81, 19.6], [0.0, 4.65, 20.87], [-2.01, 5.81, 24.0], [-0.01, 4.64, 25.28], [0.6, 5.91, 27.74], [-0.28, 4.85, 30.14], [4.03, 2.33, 7.08], [6.04, 1.17, 8.35], [6.04, 1.16, 11.15], [4.03, 2.32, 12.41], [6.04, 1.16, 15.54], [4.03, 2.32, 16.81], [4.03, 2.32, 19.6], [6.04, 1.16, 20.87], [4.03, 2.32, 24.0], [6.03, 1.14, 25.3], [3.5, 6.83, 27.48], [4.81, 2.11, 30.13], [2.02, 5.82, 7.08], [4.03, 4.66, 8.35], [4.03, 4.65, 11.15], [2.01, 5.81, 12.41], [4.03, 4.65, 15.54], [2.01, 5.81, 16.81], [2.01, 5.81, 19.6], [4.03, 4.65, 20.87], [2.01, 5.81, 24.0], [4.04, 4.67, 25.31], [2.86, 3.97, 28.17], [3.08, 4.83, 31.0], [1.16, 4.85, 43.24], [4.08, 6.53, 43.24], [4.07, 3.18, 43.24], [-1.84, 4.85, 43.32], [1.55, 2.17, 43.32], [5.58, 0.56, 43.32], [-0.93, 2.52, 42.27], [3.1, 0.2, 42.27], [5.14, 4.85, 40.67], [2.08, 3.08, 40.67], [2.08, 6.62, 40.67], [-0.05, 4.85, 40.73], [0.65, 0.61, 40.73], [4.68, 2.12, 40.72], [3.1, 0.2, 39.4], [-0.93, 2.53, 39.4], [1.06, 4.85, 38.02], [4.12, 6.62, 38.02], [4.12, 3.08, 38.02], [-1.81, 4.85, 38.02], [1.53, 2.13, 38.02], [5.56, 0.6, 38.02], [-0.92, 2.53, 36.67], [3.1, 0.2, 36.67], [5.12, 4.85, 35.35], [2.09, 3.1, 35.34], [2.09, 6.6, 35.34], [-0.05, 4.86, 35.32], [0.66, 0.61, 35.31], [4.68, 2.12, 35.32], [3.11, 0.21, 33.88], [-0.93, 2.53, 33.94], [1.04, 4.86, 32.63], [4.12, 6.63, 32.62], [4.14, 3.09, 32.65], [-1.82, 4.86, 32.76], [1.53, 2.14, 32.73], [5.56, 0.6, 32.73], [-0.9, 2.53, 31.14], [3.09, 0.29, 30.97]], "relaxed_positions_A": [[0.01, 2.33, 7.08], [2.02, 1.17, 8.35], [2.01, 1.16, 11.15], [0.0, 2.32, 12.41], [2.01, 1.16, 15.54], [0.0, 2.32, 16.81], [0.0, 2.32, 19.6], [2.01, 1.16, 20.87], [0.0, 2.32, 24.0], [1.98, 1.14, 25.24], [2.68, 1.15, 27.96], [0.5, 0.63, 30.03], [-2.01, 5.82, 7.08], [0.01, 4.66, 8.35], [0.0, 4.65, 11.15], [-2.01, 5.81, 12.41], [0.0, 4.65, 15.54], [-2.01, 5.81, 16.81], [-2.01, 5.81, 19.6], [0.0, 4.65, 20.87], [-2.01, 5.81, 24.0], [-0.02, 4.62, 25.32], [0.62, 5.97, 27.73], [-0.26, 4.9, 30.13], [4.03, 2.33, 7.08], [6.04, 1.17, 8.35], [6.04, 1.16, 11.15], [4.03, 2.32, 12.41], [6.04, 1.16, 15.54], [4.03, 2.32, 16.81], [4.03, 2.32, 19.6], [6.04, 1.16, 20.87], [4.03, 2.32, 24.0], [6.02, 1.15, 25.28], [3.56, 6.93, 27.45], [4.8, 2.17, 30.13], [2.02, 5.82, 7.08], [4.03, 4.66, 8.35], [4.03, 4.65, 11.15], [2.01, 5.81, 12.41], [4.03, 4.65, 15.54], [2.01, 5.81, 16.81], [2.01, 5.81, 19.6], [4.03, 4.65, 20.87], [2.01, 5.81, 24.0], [4.05, 4.67, 25.31], [2.87, 4.03, 28.14], [3.05, 4.84, 30.98], [1.14, 4.87, 43.25], [4.06, 6.55, 43.25], [4.05, 3.19, 43.25], [-1.86, 4.87, 43.33], [1.53, 2.18, 43.33], [5.56, 0.58, 43.33], [-0.95, 2.54, 42.28], [3.08, 0.22, 42.28], [5.12, 4.87, 40.68], [2.06, 3.1, 40.68], [2.06, 6.63, 40.68], [-0.07, 4.87, 40.74], [0.63, 0.62, 40.74], [4.66, 2.14, 40.74], [3.08, 0.22, 39.41], [-0.94, 2.54, 39.41], [1.04, 4.87, 38.03], [4.11, 6.64, 38.03], [4.1, 3.1, 38.03], [-1.83, 4.87, 38.03], [1.51, 2.15, 38.03], [5.54, 0.62, 38.03], [-0.94, 2.54, 36.68], [3.08, 0.22, 36.68], [5.11, 4.87, 35.37], [2.08, 3.13, 35.35], [2.06, 6.62, 35.36], [-0.08, 4.88, 35.32], [0.65, 0.63, 35.29], [4.65, 2.14, 35.33], [3.09, 0.23, 33.87], [-0.95, 2.55, 33.95], [1.03, 4.9, 32.64], [4.07, 6.62, 32.63], [4.12, 3.13, 32.67], [-1.84, 4.88, 32.78], [1.5, 2.15, 32.75], [5.55, 0.63, 32.75], [-0.91, 2.55, 31.16], [3.02, 0.35, 30.96]], "largest_force_eV_per_A": 0.017}, "notes_on_the_results": {"warnings": ["The joined cell has rearranged, moving an atom of Se in InSe by 2.2 Å, and another search could end elsewhere.", "The crystals have begun to react or mix, and the values include that. These atoms have lost at least half of their shortest bonds to their own crystal, and are bonded to the other: 2 Se of InSe (from In to Hf)."]}, "run_times": ["structure search with the learned potential PET-MAD and D3 (88 atoms): 189 s on 16 vCPUs (AMD EPYC).", "r²SCAN+rVV10 potentials and edges of a bulk crystal in our DFT code (8 atoms): 8 s on 16 vCPUs (Intel Xeon).", "HSE06 band edges of a bulk crystal in our DFT code (8 atoms): 14 s on 16 vCPUs (Intel Xeon).", "r²SCAN+rVV10 relaxation of a slab in our DFT code, 7 runs (40 to 88 atoms): 19 to 427 s each on 16 vCPUs (AMD EPYC, Intel Xeon).", "r²SCAN+rVV10 single point of a slab in our DFT code, 7 runs (40 to 88 atoms): 94 to 499 s each on 16 vCPUs (AMD EPYC, Intel Xeon)."]}